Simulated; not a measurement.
{"formula": "La2SiO4Te", "space_group": "Pbcm", "property": "lattice thermal conductivity", "of": {"temperature_K": 300}, "method": {"name": "the phonons' Boltzmann equation with three-phonon, four-phonon and isotope scattering, and wave-like tunnelling between branches, on forces from r²SCAN", "program": "The DFT code, phono3py 4.13 and FourPhonon 1.3, with our own scripts for the force constants", "known_error": "In our test of r²SCAN near 300 K on 44 crystals that are bonded in three dimensions, it lay typically 13% above single crystals' measured values and 50% above polycrystals', and one in ten was off by a factor of 2."}, "notes": ["The crystal is taken as perfectly ordered, and any mixing of its elements on one kind of site, as in a solid solution, would usually lower the conductivity, and greatly if their masses differ widely.", "The conductivity is a mean over directions, for the perfect lattice as it is at 0 K, whether or not that survives to this temperature.", "The force constants were fitted to the forces in 46 randomly displaced supercells, with Born charges found by perturbation theory with r²SCAN.", "The strongest bonds set the cubic forces' share, which says little of a loosely held atom.", "The carriers' medians are weighted by the heat that each mode carries, and that of the free path needn't be the product of the other two. These medians follow whichever modes still carry the heat, so more scattering can raise them.", "Branches are counted from the lowest at each wavevector.", "The phonons' mesh has 147 wavevectors, and a listed mode's share of the heat is that of all its equivalent wavevectors together. The modes nearest Γ also stand for the longer waves that the mesh misses, so their shares, and those of the lowest frequencies, depend on the mesh.", "Tunnelling between branches is in the conductivity, and is left out of the shares of the heat and of the medians.", "An element's sites are numbered in the order in which the structure lists them.", "Wavevectors q are in the reciprocal axes of the conventional cell.", "The values leave out spin–orbit coupling.", "The remaining notes are on the crystal's structure and ground state.", "The gap in r²SCAN is typically 20 to 30% too narrow, by our tests."], "values": {"conductivity_W_per_m_K": 2.5, "conductivity_by_axis_W_per_m_K": {"a": 2.7, "b": 2.8, "c": 2.1}, "isotopically_pure_conductivity_W_per_m_K": 2.6, "conductivity_in_100_nm_grains_W_per_m_K": 2.0, "conductivity_by_axis_within_one_100_nm_grain_W_per_m_K": {"a": 2.1, "b": 2.3, "c": 1.7}, "frequency_below_which_heat_is_carried_in_100_nm_grains_cm-1": {"50%": 65, "90%": 244}, "percent_of_heat_by_the_lowest_three_branches_in_100_nm_grains": 42, "lattice_thermal_diffusivity_mm2_per_s": 1.3, "isochoric_heat_capacity_MJ_per_m3_K": 1.91, "heat_carriers": {"median_free_path_nm": 14, "median_speed_km_per_s": 2.0, "median_lifetime_ps": 7.4, "percent_of_heat_capacity_that_carries_half_the_heat": 1.5}, "frequency_below_which_heat_is_carried_cm-1": {"50%": 56, "90%": 193}, "percent_of_heat_by_frequency_cm-1": {"0 to 50": 41, "50 to 100": 35, "100 to 150": 10, "150 to 200": 5, "200 to 250": 2, "250 to 300": 2, "300 to 350": 1, "over 350": 4}, "percent_of_heat_by_branch": {"1": 18, "2": 19, "3": 14, "4": 5, "5": 3, "6": 3, "7 to 96": 38}, "modes_that_carry_the_most_heat": [{"branch": 3, "at": "q = (1/7, 0, 0)", "equivalent_wavevectors": 2, "frequency_cm-1": 42, "speed_km_per_s": 5.3, "lifetime_ps": 22, "percent_of_heat": 4.7}, {"branch": 3, "at": "q = (1/7, 1/7, 0)", "equivalent_wavevectors": 4, "frequency_cm-1": 51, "speed_km_per_s": 4.5, "lifetime_ps": 13, "percent_of_heat": 3.4}, {"branch": 3, "at": "q = (0, 1/7, 0)", "equivalent_wavevectors": 2, "frequency_cm-1": 31, "speed_km_per_s": 4.6, "lifetime_ps": 23, "percent_of_heat": 2.9}, {"branch": 1, "at": "q = (0, 1/7, 0)", "equivalent_wavevectors": 2, "frequency_cm-1": 17, "speed_km_per_s": 2.6, "lifetime_ps": 49, "percent_of_heat": 2.1}, {"branch": 1, "at": "q = (1/7, 0, 0)", "equivalent_wavevectors": 2, "frequency_cm-1": 19, "speed_km_per_s": 2.6, "lifetime_ps": 37, "percent_of_heat": 1.9}, {"branch": 2, "at": "q = (1/7, 1/7, 0)", "equivalent_wavevectors": 4, "frequency_cm-1": 27, "speed_km_per_s": 2.6, "lifetime_ps": 21, "percent_of_heat": 1.8}, {"branch": 2, "at": "q = (0, 1/7, 0)", "equivalent_wavevectors": 2, "frequency_cm-1": 18, "speed_km_per_s": 2.7, "lifetime_ps": 40, "percent_of_heat": 1.8}, {"branch": 1, "at": "q = (0, 1/7, 1/3)", "equivalent_wavevectors": 4, "frequency_cm-1": 31, "speed_km_per_s": 2.6, "lifetime_ps": 16, "percent_of_heat": 1.8}], "heat_capacity_weighted_anharmonic_linewidth_percent_of_frequency": 1.6, "cubic_forces_at_classical_thermal_displacements_percent_of_harmonic": 15, "four_phonon_percent_of_heat_carrying_phonons_scattering": 8, "tunnelling_percent_of_conductivity": 10}, "structure": {"cell": {"a": 6.433, "b": 7.373, "c": 11.386}, "sites": [["La", "4c", 0.1114, 0.25, 0], ["La", "4d", 0.3895, 0.5423, 0.25], ["Si", "4c", 0.6131, 0.25, 0], ["O", "8e", 0.2351, 0.5814, 0.0358], ["O", "8e", 0.4547, 0.2273, 0.613], ["Te", "4d", 0.0986, 0.932, 0.25]], "relaxed_in": "r²SCAN", "starting_structure": "a guess, made by putting other elements into another crystal's structure, and relaxing or resizing it with learned potentials"}, "ground_state": {"method": "r²SCAN", "program": "dft", "energy_above_hull_meV_per_atom": 0, "magnetic_order": "none"}, "notes_on_the_results": {"notes": ["The conductivity would be 9% higher without four-phonon scattering, and unchanged in the relaxation-time approximation.", "Our own correction for the longest sound waves, which phono3py's mesh samples poorly, gives 12% of the conductivity.", "The grains' walls are taken to scatter every phonon. The conductivity in grains includes 0.24 W/(m K) of tunnelling, which was calculated again with the walls' scattering added to the modes' widths. The values by axis within one grain include tunnelling.", "Tunnelling isn't calculated again for the mean values without four-phonon scattering and with one isotope of each element, but is held at 0.24 W/(m K).", "By the fitted force constants, the lowest optical mode at Γ is 48 cm⁻¹, moving the atoms mostly along b, with 87% of its kinetic energy on La (87% on La1); and the lowest mode of the waves that double the cell, at q = (0, 0, 1/2), is 39 cm⁻¹, moving the atoms mostly along b, with 53% of its kinetic energy on La (34% on La1 and 20% on La2) and 34% on Te. Under 40 cm⁻¹ the fit can be off by tens of cm⁻¹, and can hide a weak instability. A mode can be low because its atoms are heavy, so these shares needn't show which atom is held most loosely.", "A separate calculation of its harmonic spectrum, by frozen waves, found no imaginary mode at its own wavevectors."]}, "run_times": {"this_property": ["Drawing of randomly displaced supercells: 3 s on 4 vCPUs (AMD EPYC).", "r²SCAN single point, 50 runs: from 10 s (96 atoms, 2 k-points) to 74 s (160 atoms, 6 k-points) on 16 vCPUs, summing to 26 min.", "r²SCAN DFPT permittivity and Born charges with their ground state (32 atoms, 36 k-points, further k-points of its own for the field's response): 43 s on 16 vCPUs (AMD EPYC).", "phono3py and FourPhonon, phonon Boltzmann transport with three-phonon scattering and randomly sampled four-phonon processes, after a fit of force constants to given forces (32 atoms, 147 three-phonon q-points): 6.6 min on 16 vCPUs (Intel Xeon).", "Together these used 8.9 vCPU-hours."]}}